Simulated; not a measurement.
{"formula": "CaMgP2O7", "space_group": "P-1", "property": "orbital make-up of the electronic states", "method": {"name": "r²SCAN, with Löwdin's projections of the states", "program": "our DFT code", "known_error": "In our tests on 61 crystals, our DFT code and VASP agreed within 0.05 eV on a centre and 1 point on a share nine times in ten, but another choice of orbitals often changes a share by 10 to 60% of itself, and typically moves a centre by 0.1 eV, or by 0.3 for an early metal's d and 0.7 for a metal's p."}, "notes": ["Our DFT code projects the states on free atoms' orbitals, made orthogonal by Löwdin's method, and our own script averages over energy, so counts and shares are approximate.", "A shell's centre is the mean energy of the middle 80% of its filled states, over all its element's atoms, and its marks are the means around their 10% and 90% points. Its count includes its share of the bonds, so a formally empty shell has one too.", "What a shell has below the lowest energy that is counted, as in the 2s bands of N, O and F, is left out, so its count can be short.", "Energies are from the valence-band top, and states are counted down to −12 eV. A shell may have gaps between its marks, so its centre is a mean and needn't be a level. Weight in a distant band can pull a mark far out, and the centre too.", "The shares of the highest filled and the lowest empty state are means over any states that are degenerate with them. Those within 0.3 eV can differ, since a flatter band nearby can outweigh that state.", "The empty d shell of Ca is projected on for the shares, and not for the counts.", "The d shell of Ca is wide enough to take in part of the neighbours' states, so its weight in the filled states can be too high.", "The remaining notes are on the crystal's structure and ground state.", "The gap in r²SCAN is typically 20 to 30% too narrow, by our tests."], "caution": "Some of these results are doubtful; see the notes after them.", "structure": {"cell": {"a": 6.437, "b": 6.531, "c": 6.622, "alpha": 66.14, "beta": 87.03, "gamma": 82.52}, "sites": [["Ca", "2i", 0.14, 0.2313, 0.3203], ["Mg", "2i", 0.3512, 0.4017, 0.7251], ["P", "2i", 0.142, 0.7307, 0.2493], ["P", "2i", 0.3709, 0.8615, 0.8276], ["O", "2i", 0.029, 0.3949, 0.7828], ["O", "2i", 0.066, 0.8838, 0.3631], ["O", "2i", 0.2195, 0.8947, 0.0169], ["O", "2i", 0.2716, 0.7066, 0.7534], ["O", "2i", 0.3283, 0.5542, 0.3646], ["O", "2i", 0.3743, 0.1023, 0.6575], ["O", "2i", 0.4158, 0.244, 0.063]], "relaxed_in": "r²SCAN", "starting_structure": "a guess, made by putting other elements into another crystal's structure, and relaxing or resizing it with learned potentials"}, "values": {"filled_shells": {"P 3p": {"electrons_per_atom": 1.1, "centre_eV": -5.26, "lower_mark_eV": -8.9, "upper_mark_eV": -2.6}, "O 2p": {"electrons_per_atom": 5.1, "centre_eV": -2.86, "lower_mark_eV": -6.4, "upper_mark_eV": -0.7}}, "shares_within_0.3_eV_of_the_valence_band_top_percent": {"O 2p": 98, "Ca 3d": 1, "the rest": 1}, "shares_within_0.3_eV_of_the_conduction_band_bottom_percent": {"Ca 3d": 4, "O 2p": 3, "P 3p": 1, "the rest": 92}, "shares_of_the_highest_filled_state_percent": {"O 2p": 98, "Ca 3d": 1, "the rest": 1}, "shares_of_the_lowest_empty_state_percent": {"Ca 3d": 3, "O 2p": 1, "P 3p": 1, "the rest": 95}}, "ground_state": {"method": "r²SCAN", "program": "our DFT code", "energy_above_hull_meV_per_atom": 0, "magnetic_order": "none"}, "notes_on_the_results": {"notes": ["The rest of the states lies in shells that aren't named, such as most elements' outer s, or in no orbital, as between the atoms. At the conduction-band bottom it is so large that the named shells are a poor description. Most metals' empty p shells aren't projected on, so their neighbours' counts and shares take in part of that weight."]}, "run_times": {"this_property": ["Our DFT code, r²SCAN single point with density of states, 2 runs (22 atoms, 80 k-points, 810-point k-mesh for the density of states): 57 to 62 s each on 16 vCPUs (AMD EPYC).", "Of these, the runs added for the analysis of the shells (methods run: r²SCAN) used 15 vCPU-minutes.", "Of these, the runs added for the analysis of the band edges (methods run: r²SCAN) used 17 vCPU-minutes.", "A calculation may also rest on runs that weren't added for it."]}}